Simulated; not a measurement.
{"formula": "Mg9In4", "space_group": "I4/m", "property": "Bader charges", "method": {"name": "r²SCAN, with Bader's analysis of the density", "program": "our DFT code", "known_error": "In our tests on over 100 crystals, our DFT code's and VASP's mean charges of an element differed by 0.01 e in the median, and by about 0.3 e at most, in perchlorates, where our DFT code's match a calculation with all the electrons."}, "notes": ["Sites are numbered by element in the order of the structure's list, and are given only where an element's atoms differ by 0.05 e or more.", "A Bader charge is not an oxidation state: in a salt it's usually smaller, and in an alloy it also counts how the atoms share the space.", "Our own script averages the atoms' charges, and gives any maximum of the density on a bond between two like atoms of a non-metal or metalloid to those atoms.", "Electrons between the atoms, as in an electride, count as an atom's unless the density has a maximum there."], "structure": {"cell": {"a": 11.391, "c": 4.501}, "sites": [["Mg", "2a", 0, 0, 0], ["Mg", "8h", 0.0829, 0.3853, 0], ["Mg", "8h", 0.3098, 0.5509, 0], ["In", "8h", 0.1429, 0.7682, 0]], "relaxed_in": "r²SCAN", "starting_structure": "a guess, made by putting other elements into another crystal's structure, and relaxing or resizing it with learned potentials"}, "values": {"mean_charges_e": {"Mg": 1.1, "In": -2.48}, "charges_of_unlike_sites_e": {"Mg1": 1.22, "Mg2": 0.96, "Mg3": 1.21}, "mean_basin_volumes_Å3": {"Mg": 11.4, "In": 47.4}}, "ground_state": {"method": "r²SCAN", "program": "our DFT code", "energy_above_hull_meV_per_atom": 21, "magnetic_order": "none"}, "run_times": {"this_property": ["Our DFT code, r²SCAN single point with Bader charges (13 atoms, 324 k-points): 10 s on 16 vCPUs (AMD EPYC)."]}}